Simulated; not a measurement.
{"reaction": "RhCl(PF3)2 + SiHCl3 → Rh(SiCl3)(PF3)2 + HCl", "what": "Silylation in the gas: the SiCl3 of SiHCl3 takes the place of Cl on Rh, and that leaves with its H.", "about": "One reaction of two uncharged molecules in the gas. The first is a precursor for atomic layer or chemical vapour deposition, a fragment of one or the product of its earlier exchanges, and the other a co-reactant, etchant, by-product or radical that it may meet. Such reactions run where doses overlap, and are only analogues of those on a surface. The reaction was listed by rule, so the same pair may react faster in another way, and its molecules may never have been made. Each is taken as a monomer, though some, such as BH3 and many of Al's, dimerise. Formulas show which atoms are joined, and no multiple bonds.", "method": {"program": "PySCF 2.15.1, in Gaussian basis sets with density fitting. Elements beyond Kr have scalar-relativistic core potentials, and lighter ones no relativity.", "search": "The learned potential OrbMol-v2 searched each molecule's shapes, conformers and spins. It sought the path from random guesses with the bonds half made, and by drawing the free molecules together, and followed each saddle down on both sides. Isomers of one complex are taken to interconvert freely.", "structures": "The lowest few forms of each molecule and the lowest path's saddles were relaxed in ωB97X-D3(BJ), in def2-TZVP with def2-SVP on C and H. So were that path's intermediates, and the reactants' complex and the deepest one where the potential binds them by over 34 kJ/mol, in one whole spin. That functional also gave the harmonic vibrations (by finite differences), the dipoles, the Mayer bond orders and the Hirshfeld charges, whose free atoms are spherical, spin-restricted Hartree–Fock ones.", "energies": "Single points on those structures in def2-TZVPD, with no counterpoise correction. ωB97M-V is the main method, and each molecule has the spin that is lowest in it. Open shells are unrestricted, and so is a singlet saddle, pair's complex or molecule with a partly filled d shell, where ωB97X-D3(BJ) finds that lower. Those states were tested for stability only in that functional, from which the others start. The d⁰ molecules of Cr, Ru and Os were tested too, unless a doubt says otherwise, but are taken as open shells only where all four functionals prefer that by 8 kJ/mol or more, since exact exchange favours it. Other singlet molecules are restricted and untested. r²SCAN has no exact exchange, and usually puts barriers too low. Spin–orbit coupling is left out, but for the levels of free O, OH and halogen atoms, which are from separate first-order PBE0 runs in our DFT code.", "thermal_terms": "Ideal gases at 1 bar, of rigid rotors with unscaled harmonic vibrations, each in one conformer. The entropy of modes under about 100 cm⁻¹ is damped by Grimme's formula. All the methods share these terms.", "rates": "Transition-state theory from the free reactants over each saddle, with Eckart's tunnelling. That is in series with their meeting, as hard spheres 5 Å across, and with the products' parting, by detailed balance with such a meeting (or for a single product, with its falling apart at kT/h). They're forward rates, in the limit of high pressure, with any complex in a steady state. An error of 10 kJ/mol changes one eightfold at 300 °C. The shared entropies' error can be tenfold too, and isn't in the spread."}, "known_errors": ["Against measurements on small molecules, ωB97M-V missed three of our five marks. Its reaction enthalpies are off by 7 kJ/mol on average (8%) in 27 cases with no transition metal, which passed, and by 20 (24%) in 14 with one, which missed. Its 16 rates of abstraction are off threefold on average, which passed. Its 12 other rates are off twentyfold, and their changes between like cases by 106%, which missed. The worst are its only two of transition metals: Ti(NMe2)4 with NH3 is ten million times too slow, for no known reason, and Fe(CO)4 with H2, which changes spin, 20,000 times too fast. Its 20 activation energies are off by 7 kJ/mol (42%), which missed. In that order CCSD(T), which lacks that Ti case, is off by 6%, 16%, elevenfold, eightfold and 21%. Four more cases have no calculated rate. Nearly all the rates are of silanes and germanes, and none is of Mo, W, Ru, Rh or Ir, nor of an exchange between centres, a silylation, an addition to an oxo or a transfer of O.", "In 47 random cases with a rate, most of them small, a separate search from other random starts gave one over ten times higher in 1 (2%), by 300,000 times, and over ten times lower in 2.", "DFT refines only the potential's lowest saddle for a stage, unless that fails. "], "molecules": {"RhCl(PF3)2": {"spin": "singlet", "reacting_bonds": ["Rh–Cl 2.26 Å, order 0.86"], "charges_e": ["Rh +0.13"], "dipole_D": 2.99, "symmetry_number": 1}, "SiHCl3": {"spin": "singlet", "reacting_bonds": ["H–Si 1.47 Å, order 0.94"], "dipole_D": 0.83, "symmetry_number": 3}, "Rh(SiCl3)(PF3)2": {"search": "This form is from a further search, which made its ligands change places. It's 19 kJ/mol under the first search's in ωB97M-V, from which the path was sought.", "spin": "singlet", "reacting_bonds": ["Rh–Si 2.24 Å, order 0.91"], "charges_e": ["Rh -0.04"], "dipole_D": 0.64, "symmetry_number": 1}, "HCl": {"spin": "singlet", "reacting_bonds": ["H–Cl 1.28 Å, order 0.99"], "dipole_D": 1.26, "symmetry_number": 1}}, "reaction_enthalpy_at_298_K_kJ_mol": {"ωB97M-V": 1.2, "PW6B95-D3(BJ)": -1.0, "PBE0-D3(BJ)": -1.3, "r²SCAN-D4": 11.3, "range": "12.6 kJ/mol, of values near zero", "signs": "too near zero to tell"}, "of_which_zero_point_kJ_mol": -7.8, "reaction_entropy_at_298_K_J_mol_K": -22.6, "ωB97M-V_reaction_free_energy_at_1_bar_kJ_mol": {"100 °C": 10.3, "200 °C": 13.4, "300 °C": 16.5, "400 °C": 19.6}, "paths": [{"whole_spin": "singlet", "tries": 128, "path": "The lowest found. A lower one may exist.", "stages": [{"saddle_between": "the reactants' complex and an intermediate that of the reacting bonds has only the old Rh–Cl and the new Rh–Si, by descents in DFT", "imaginary_mode_cm-1": "231i", "enthalpy_over_the_free_reactants_at_298_K_kJ_mol": {"ωB97M-V": -58.4, "PW6B95-D3(BJ)": -53.8, "PBE0-D3(BJ)": -61.4, "r²SCAN-D4": -62.6, "range": "8.8 kJ/mol, 15% of their mean size", "signs": "agree"}, "of_which_zero_point_kJ_mol": -2.8, "entropy_at_298_K_J_mol_K": -179.0, "parting": ["Rh–Cl 2.31 Å, order 0.79", "H–Si 2.04 Å, order 0.25"], "forming": ["Rh–Si 2.30 Å, order 0.82", "H–Cl 2.88 Å, order 0.00"], "other_bonds_between_the_two": ["Rh–H 1.55 Å, order 0.73"], "charge_on_the_first_reactants_atoms_e": 0.07, "structure_Å": "Rh 0.00 0.00 0.00; Cl 0.56 1.72 1.44; F 1.75 2.34 -1.53; P 0.32 1.75 -1.54; F -0.53 3.03 -1.35; F 0.15 1.56 -3.07; F 0.38 -2.86 -1.41; P -0.50 -1.59 -1.37; F -0.49 -1.25 -2.89; F -1.91 -2.23 -1.29; Cl -0.70 -3.27 1.60; Si -0.51 -1.25 1.86; H 1.05 -0.98 0.57; Cl -2.40 -0.52 2.15; Cl 0.58 -1.01 3.55"}, {"imaginary_mode_cm-1": "629i", "enthalpy_over_the_free_reactants_at_298_K_kJ_mol": {"ωB97M-V": -6.8, "PW6B95-D3(BJ)": -9.6, "PBE0-D3(BJ)": -20.0, "r²SCAN-D4": -21.9, "range": "15.1 kJ/mol, 104% of their mean size", "signs": "agree"}, "of_which_zero_point_kJ_mol": -6.5, "entropy_at_298_K_J_mol_K": -177.6, "parting": ["Rh–Cl 2.45 Å, order 0.58", "H–Si 3.41 Å, order 0.00"], "forming": ["Rh–Si 2.29 Å, order 1.02", "H–Cl 1.61 Å, order 0.43"], "other_bonds_between_the_two": ["Rh–H 1.61 Å, order 0.57"], "charge_on_the_first_reactants_atoms_e": 0.15, "structure_Å": "Rh 0.00 0.00 0.00; Cl 1.77 1.44 -0.89; F -0.98 -2.27 -2.21; P -0.36 -0.86 -2.04; F -1.20 -0.04 -3.04; F 0.92 -1.07 -2.89; F -0.09 0.02 3.30; P 0.25 0.87 2.04; F -0.47 2.20 2.38; F 1.70 1.26 2.42; Cl -1.88 -2.69 1.31; Si -2.07 -0.76 0.62; H 0.18 1.47 -0.65; Cl -3.48 -0.82 -0.87; Cl -3.03 0.28 2.11"}], "lowest_complexes_found": [{"what": "an intermediate that of the reacting bonds has only the old Rh–Cl and the new Rh–Si", "enthalpy_over_the_free_reactants_at_298_K_kJ_mol": {"ωB97M-V": -98.7, "PW6B95-D3(BJ)": -91.5, "PBE0-D3(BJ)": -100.4, "r²SCAN-D4": -102.1, "range": "10.6 kJ/mol, 11% of their mean size", "signs": "agree"}, "entropy_at_298_K_J_mol_K": -180.9, "parting": ["Rh–Cl 2.32 Å, order 0.84", "H–Si 2.09 Å, order 0.19"], "forming": ["Rh–Si 2.24 Å, order 1.05", "H–Cl 3.84 Å, order 0.04"], "other_bonds_between_the_two": ["Rh–H 1.56 Å, order 0.75"], "charge_on_the_first_reactants_atoms_e": 0.13}]}], "rates": {"°C": [100, 200, 300, 400], "log10_rate_constant_cm3_per_molecule_and_s": {"ωB97M-V": [-14.8, -14.9, -14.9, -14.9], "PW6B95-D3(BJ)": [-14.4, -14.6, -14.7, -14.7], "PBE0-D3(BJ)": [-13.0, -13.5, -13.7, -13.9], "r²SCAN-D4": [-12.9, -13.3, -13.6, -13.8], "range": [1.9, 1.6, 1.3, 1.1]}, "ωB97M-V_log10_chance_per_collision": [-5.2, -5.3, -5.4, -5.4], "ωB97M-V_limited_at_300_°C_by": "a saddle", "ωB97M-V_tunnelling_factor_at_the_highest_saddle": [1.0, 1.0, 1.0, 1.0]}, "doubts": ["Some of these results are doubtful; see the notes after them."], "notes_on_the_results": {"doubts": ["Its highest saddle lies below the free reactants in electronic energy, where transition-state theory overstates the rate. No barrier was sought on the way into the complex before it.", "In the product an atom bridges the metal and a Si (Si–Cl 2.16 Å, order 0.88), which its formula doesn't show."]}, "run_times": ["search over shapes, conformers and spins, with the learned potential OrbMol-v2, 4 runs (2 to 13 atoms): 10 to 33 s each on 4 vCPUs (AMD EPYC, Intel Xeon).", "ωB97X-D3(BJ) relaxations and vibrations, and single points in four functionals, in PySCF (10 atoms): 1,721 s on 16 vCPUs (AMD EPYC).", "ωB97X-D3(BJ) relaxations and vibrations, and single points in four functionals, in PySCF (5 atoms): 83 s on 8 vCPUs (Intel Xeon).", "ωB97X-D3(BJ) relaxations and vibrations, and single points in four functionals, in PySCF, 3 runs (13 atoms): 2,976 to 3,943 s each on 32 vCPUs (AMD EPYC).", "ωB97X-D3(BJ) relaxations and vibrations, and single points in four functionals, in PySCF (2 atoms): 8 s on 4 vCPUs (AMD EPYC).", "search for a reaction's path, with the learned potential OrbMol-v2, 2 runs (15 atoms): 479 to 497 s each on 16 vCPUs (AMD EPYC).", "ωB97X-D3(BJ) saddle search and vibrations, and single points in four functionals, in PySCF, 2 runs (15 atoms): 2,314 to 6,650 s each on 32 vCPUs (AMD EPYC, Intel Xeon).", "ωB97X-D3(BJ) relaxation of a complex, its vibrations, and single points in four functionals, in PySCF, 2 runs (15 atoms): 3,448 to 3,660 s each on 32 vCPUs (AMD EPYC).", "search for forms with the ligands in other places, with the learned potential OrbMol-v2 (13 atoms): 44 s on 4 vCPUs (AMD EPYC)."]}